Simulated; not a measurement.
{"property": "local vibrational modes of a defect", "host": "polar orthorhombic HfO₂", "formula": "HfO2", "defect": "F on a site of O paired with Si on a site of Hf", "symbol": "F_O–Si_Hf", "charge": "+1", "space_group_of_the_host": "Pca2_1", "series": ["Local modes of Si on a site of Hf paired with another defect, in polar orthorhombic HfO₂", "Local modes of F_O–Si_Hf in polar orthorhombic HfO₂, by charge", "Local modes of F_O–Si_Hf(+1) across hosts"], "method": "Every value is calculated by DFT, and not measured, in the plane-wave PAW program VASP 6.6.1, and is in the meta-GGA r²SCAN unless it's under another method's name. The cell has 96 sites, on the lattice of r²SCAN in our DFT code, with one mean-value k-point, a cutoff of 500 eV and the PAW files F_GW_new, Hf_sv_GW, O_GW_new and Si. Its charge has a uniform background, and its forces no correction for that. Each run began with a rough one in PBEsol, from neutral atoms, whose mismatch in charge can set off a BRMIX warning there. The form and spin that it starts from were the lowest at this charge in HSE06, in a search of many sites, shapes and spins in our DFT code, on an earlier build, in which this charge is stable for some Fermi levels. That leaves out states whose carrier spreads into the host's bands. Such a search misses a lower form in about 4% of cases. r²SCAN relaxed that start, and moved each light atom (Si#2 and F#1) by ±0.02 Å along three axes. The other force constants began as the perfect supercell's in r²SCAN, with guessed springs for new bonds. Those that a local mode needs were then calculated, by further moves along it, until at least 95% of it lay along calculated moves. That analysis is by our own code. To compare methods, the screened hybrid HSE06 and the GGAs PBEsol and RPBE were each set to relax the defect in that cell, and to move it there along the highest of those modes, up to three (only the highest of a degenerate set), allowing for a small change in their shape. All keep that one lattice. Each method's own would change its values. There is no dispersion term, spin–orbit coupling, temperature or zero-point expansion of the lattice.", "lab_check": "For modes of heavier atoms, r²SCAN passed a check against 45 measured lines in semiconductors, with none in an oxide. It found no mode for one. Its harmonic values of the rest were 2.0% off on average and 9% at worst, and its changes between defects in one host were 8% off, with the right sign in 269 of the 270 that were over 3%. HSE06 was about 2% off, and PBEsol and RPBE 3 to 4% too low. Over both H and heavier atoms, 45 isotope shifts were 4.6% off. Most of the measured lines were read in abstracts, reviews and tables, and no mode in a gap of the host's bands was among them.", "known_error": "In 95 defects in oxides, nitrides and other crystals with wide gaps, a cell of about twice this size changed local modes by 0.5% on average and 2.6% at most, but for one that relaxed otherwise. A 2×2×2 k-mesh changed those of about 120 defects by 0.2% on average and 3% at most. Harder PAW files at 950 eV changed 115 defects' modes by 0.5% on average and 7% at most. Moving every atom changed three defects' by at most 0.2%. A mode near a band's edge can count as local in one cell and not in another, and one can be missed if it's weakly localised, above all in a gap, or if it lies mostly on a displaced neighbour. Under 1,000 cm⁻¹ HSE06's values, which come from its forces, are now and then rough. ", "definitions": "A local mode here lies outside the perfect crystal's phonon bands (over 1% above their top, or in a gap and 2.5% clear of them), and has at least 30% of its kinetic energy on the light atoms and their neighbours. The defect's other atoms may have modes of their own, which are given apart, and only where they were calculated and lie over 2% above the bands. The point group is that of the atoms within about 3 Å of the defect, to 0.05 Å. Modes that it makes degenerate are given as one, at their mean, since the cell's shape and its k-points can split them, and can lower the point group too. Wavenumbers are harmonic unless they're called anharmonic, and are for each element's commonest isotope. Whether a mode shows in infrared absorption or Raman scattering isn't calculated. A light atom's force constants and own wavenumbers are with every other atom held, along its three principal axes, and aren't lines of a spectrum. Its quartiles are those of the wavenumbers among which its kinetic energy along that axis is shared once all atoms move. Inside the host's bands these are rough, since they rest mostly on the perfect crystal's force constants, and are no sharp lines. A small v is a vacancy.", "structure_in_r²SCAN": {"shape": "One F lies on a 3-fold site of O, with 2 Hf at 2.07 to 2.16 Å and 2 O at 2.63 to 2.68 Å. One Si lies between the sites, with 4 O at 1.62 to 1.71 Å and 1 Hf at 2.91 Å. A 7-fold site of Hf is empty, 2.26 Å from the F and 1.29 Å from the Si. Those two atoms are 3.09 Å apart.", "point_group": "C1", "atoms_Å": {"F#1": "0.000 0.000 0.000", "Si#2": "-2.631 0.394 1.575", "O#3": "-2.692 -0.465 0.206", "O#4": "-1.364 0.014 2.531", "O#5": "-3.194 1.891 1.942", "O#6": "-3.807 -0.475 2.457", "Hf#7": "0.818 -1.718 0.822", "Hf#8": "0.421 1.147 -1.777", "Hf#9": "-2.111 -1.790 3.422"}, "largest_force_left_eV/Å": 0.009}, "electrons_in_r²SCAN": {"net_spin_μB": 0, "least_gap_within_one_spin_at_the_k_point_eV": 4.94, "energies_of_other_net_spins_above_it_unrelaxed_eV": {"2 μB": 5.01}}, "top_of_the_host's_phonon_bands_in_r²SCAN": "786 cm⁻¹, from the force constants of a perfect cell of 144 sites. Those lack the long-range field of the longest longitudinal optical waves, which may lie higher, or in a gap. Without that field a gap among the optical bands can also close, and a mode in it then isn't listed.", "local_modes": [{"r²SCAN_wavenumber_cm⁻¹": 978, "degeneracy": 1, "lies": "24% above the host's phonon bands", "shares_of_its_kinetic_energy": {"Si#2": 0.44, "O#3": 0.36, "O#5": 0.14, "O#4": 0.02}, "moves_for_a_longest_of_1": {"Si#2": "0.01 0.57 0.62", "O#3": "0.02 -0.49 -0.87", "O#4": "-0.21 0.02 -0.14", "O#5": "0.18 -0.57 -0.13"}, "changes_of_bonds_with_those_moves": {"Si#2–O#3": 1.82, "Si#2–O#4": -0.49, "Si#2–O#5": -1.27}, "isotopes_in_r²SCAN": [{"change": "³⁰Si in place of ²⁸Si at Si#2", "wavenumber_cm⁻¹": 964, "shift_cm⁻¹": -14.4}, {"change": "¹⁸O in place of ¹⁶O at O#3", "wavenumber_cm⁻¹": 961, "shift_cm⁻¹": -17.6}], "by_method_cm⁻¹": {"r²SCAN": 978, "HSE06": 987, "PBEsol": 952, "RPBE": 971}, "methods'_range_as_%_of_their_mean": 3.6}, {"r²SCAN_wavenumber_cm⁻¹": 924, "degeneracy": 1, "lies": "18% above the host's phonon bands", "motion": "It mainly stretches O#4–Si#2.", "shares_of_its_kinetic_energy": {"O#4": 0.47, "Si#2": 0.37, "O#5": 0.11}, "moves_for_a_longest_of_1": {"Si#2": "-0.50 0.34 -0.30", "O#3": "0.01 0.01 0.06", "O#4": "0.83 -0.16 0.53", "O#5": "0.17 -0.44 -0.06", "O#6": "-0.04 -0.03 0.03"}, "changes_of_bonds_with_those_moves": {"Si#2–O#3": -0.15, "Si#2–O#4": 1.63, "Si#2–O#5": -0.88, "Si#2–Hf#9": 0.54}, "isotopes_in_r²SCAN": [{"change": "³⁰Si in place of ²⁸Si at Si#2", "wavenumber_cm⁻¹": 913, "shift_cm⁻¹": -11.3}, {"change": "¹⁸O in place of ¹⁶O at O#4", "wavenumber_cm⁻¹": 903, "shift_cm⁻¹": -21.4}], "by_method_cm⁻¹": {"r²SCAN": 924, "HSE06": 933, "PBEsol": 896, "RPBE": 907}, "methods'_range_as_%_of_their_mean": 4.1}, {"r²SCAN_wavenumber_cm⁻¹": 849, "degeneracy": 1, "lies": "8% above the host's phonon bands", "motion": "It's mostly a motion of other atoms, with under a tenth of its kinetic energy on Si#2 and F#1.", "shares_of_its_kinetic_energy": {"O#5": 0.39, "O#3": 0.29, "O#4": 0.18, "O#6": 0.07, "Si#2": 0.02}, "moves_for_a_longest_of_1": {"Si#2": "0.00 -0.15 0.10", "O#3": "0.01 -0.39 -0.76", "O#4": "0.58 -0.07 0.34", "O#5": "-0.30 0.95 0.13", "O#6": "-0.33 -0.18 0.20"}, "changes_of_bonds_with_those_moves": {"Si#2–O#3": 0.86, "Si#2–O#4": 0.58, "Si#2–O#5": 1.11, "Si#2–O#6": 0.29, "Si#2–Hf#9": -0.19}, "isotopes_in_r²SCAN": [{"change": "³⁰Si in place of ²⁸Si at Si#2", "wavenumber_cm⁻¹": 849, "shift_cm⁻¹": -0.6}], "by_method_cm⁻¹": {"r²SCAN": 849, "HSE06": 857, "PBEsol": 818, "RPBE": 834}, "methods'_range_as_%_of_their_mean": 4.6}], "light_atoms_in_r²SCAN": [{"atom": "Si#2", "neighbours_Å": {"O#3": 1.618, "O#4": 1.632, "O#5": 1.641, "O#6": 1.708, "Hf#9": 2.907}, "principal_axes": [{"axis": "-0.06 0.75 0.66", "force_constant_eV/Å²": 53.4, "own_wavenumber_cm⁻¹": 720, "quartiles_cm⁻¹": [370, 600, 980]}, {"axis": "0.72 -0.43 0.55", "force_constant_eV/Å²": 43.6, "own_wavenumber_cm⁻¹": 651, "quartiles_cm⁻¹": [320, 530, 920]}, {"axis": "0.69 0.51 -0.51", "force_constant_eV/Å²": 27.7, "own_wavenumber_cm⁻¹": 519, "quartiles_cm⁻¹": [300, 410, 720]}]}, {"atom": "F#1", "neighbours_Å": {"Hf#7": 2.072, "Hf#8": 2.156}, "angle_between_them_°": 134, "principal_axes": [{"axis": "-0.27 0.81 -0.52", "force_constant_eV/Å²": 15.0, "own_wavenumber_cm⁻¹": 463, "quartiles_cm⁻¹": [410, 470, 500]}, {"axis": "0.89 0.00 -0.46", "force_constant_eV/Å²": 6.71, "own_wavenumber_cm⁻¹": 310, "quartiles_cm⁻¹": [270, 300, 320]}, {"axis": "0.38 0.58 0.72", "force_constant_eV/Å²": 3.64, "own_wavenumber_cm⁻¹": 228, "quartiles_cm⁻¹": [180, 200, 220]}]}], "bonds_by_method_Å": {"mean from Si#2 to O#3, O#4 and O#5": {"r²SCAN": 1.63, "HSE06": 1.627, "PBEsol": 1.642, "RPBE": 1.638}, "F#1–Hf#7": {"r²SCAN": 2.072, "HSE06": 2.072, "PBEsol": 2.074, "RPBE": 2.081}}, "host_crystal": {"primitive_cell_Å": ["0.0000 5.0301 0.0000", "0.0000 0.0000 5.0588", "5.2461 0.0000 0.0000"], "supercell_matrices": {"96 sites": [[0, 0, 2], [1, 2, 0], [-2, 0, 1]]}}, "run_times": ["r²SCAN relaxation, force constants and local modes, in VASP, in the small cell (96 atoms): 2,306 s on 32 vCPUs (Intel Xeon).", "HSE06 relaxation and displacements, in VASP, in the small cell (96 atoms): 6,193 s on 32 vCPUs (AMD EPYC).", "PBEsol relaxation and displacements, in VASP, in the small cell (96 atoms): 1,326 s on 16 vCPUs (Intel Xeon).", "RPBE relaxation and displacements, in VASP, in the small cell (96 atoms): 1,216 s on 16 vCPUs (AMD EPYC).", "r²SCAN single point at another spin, in VASP, in the small cell (96 atoms): 218 s on 32 vCPUs (AMD EPYC)."]}